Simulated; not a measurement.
{"material": "P6₃/mmc YCuO₂(10-10) on I4/mmm Bi₂O₂Se(101)", "family": "junctions of semiconductors and insulators", "design": {"substrate": "Bi2O2Se", "film": "YCuO2", "fit": 1}, "method": "One abrupt interface between two stoichiometric slabs in vacuum, at 0 K, with the film strained to the substrate. Indices are on the axes of each space group's standard setting. Each crystal was relaxed beforehand in r²SCAN+rVV10 in VASP. The learned potential PET-MAD ranked its faces and endings, and with D3 chose the arrangement, and but for magnetic metals and some other magnets set the film's thinning and inner displacements and each slab's far face, which DFT holds as they are. r²SCAN+rVV10 in our DFT code (PAW, 480 eV, dipole correction) relaxed up to 6 Å on each side of the interface, and the same atoms of each slab alone, for up to three pairs of endings. The values are those of the pair with the highest work of separation less the cost of its two cuts, which is the potential's less what the bare slabs gain in DFT. Band edges are those of the unstrained bulk crystals in HSE06, plus any spin–orbit shift, lined up by the atoms' potentials in each slab's middle, and followed to the interface along any field there. The spin–orbit shifts of Bi₂O₂Se are HSE06's own, on that build. They're how far the whole zone's edges move, against the mean potential, when the coupling is turned on. The spin–orbit shifts of YCuO₂ are from r²SCAN in VASP.", "check_against_measurements": {"summary": "The valence offsets were compared with published measurements on 103 pairs, whatever face was measured, and the conduction offsets on 40, many of them derived from measured gaps. They were 0.91 and 0.93 eV off (root mean square). Half of the valence offsets were within 0.38 eV, but 19 missed by over 1 eV, and the worst by 3.9 eV. Sorted afterwards, those with a face that is said to be made neutral by a partly filled plane, or with a warning of a field, did no better than predicting no change, and those with a gap of over 6 eV were about 1.2 eV off. The work and the dipole are unchecked. About a fifth of the library was added after this comparison: most of its magnets, ordered alloys and semimetals, every crystal of over 24 atoms, and those with Pr, Nd or a noble gas.", "properties": {"valence offset": {"bar": "missed, with a mean error in a change of 0.92 eV, against a bar of 0.35 and 1.76 for predicting no change", "least_change_taken_as_resolved": "0.95 eV"}, "conduction offset": {"bar": "missed, with a mean error in a change of 0.70 eV, against a bar of 0.35 and 1.42 for predicting no change", "least_change_taken_as_resolved": "0.95 eV"}}}, "known_limit": "Our DFT code often warns that a k-mesh, which is shifted off Γ, lacks the crystal's symmetry. For 107 bulk crystals with that warning, the HSE06 gaps were within 0.1 eV of VASP's. Its effect on the slabs is untested.", "warnings": ["Nothing tests how far the two crystals would react in time, or whether this interface could be grown. Other faces, endings or oxygen contents can give very different values."], "caution": "Some of these results are doubtful; see the notes after them.", "substrate": {"formula": "Bi2O2Se", "space_group": "I4/mmm", "lattice_lengths_A": [3.884, 3.884, 12.224], "face": "(101)", "cells_in_the_ending": 1, "outer_planes_before_relaxing": "Bi, O at 0.4 Å, Se at 1.3 Å, O at 2.2 Å", "on_the_relaxed_bare_face": "each element's outermost atom lies at a depth of 0.0 Å for Bi, 0.2 Å for O and 1.1 Å for Se", "hse06_gap_eV": 0.86, "r2scan_rvv10_gap_without_spin_orbit_coupling_eV": 0.85, "spin_orbit_coupling_included": true, "bare_ionisation_energy_eV": 4.82, "bare_electron_affinity_eV": 3.96}, "film": {"formula": "YCuO2", "space_group": "P6_3/mmc", "lattice_lengths_A": [3.519, 3.519, 11.347], "face": "(10-10)", "cells_in_the_ending": 1, "outer_planes_before_relaxing": "CuO₂, Y₂ at 1.0 Å, CuO₂ at 2.0 Å", "on_the_relaxed_bare_face": "each element's outermost atom lies at a depth of 0.0 Å for O, 0.0 Å for Cu and 1.1 Å for Y", "note": "The lattice lengths are the unstrained crystal's, and the bare levels the strained film's.", "hse06_gap_eV": 3.93, "r2scan_rvv10_gap_without_spin_orbit_coupling_eV": 2.94, "spin_orbit_coupling_included": true, "bare_ionisation_energy_eV": 6.08, "bare_electron_affinity_eV": 2.15}, "fit": "2 cells of YCuO₂(10-10) on 3 of Bi₂O₂Se(101), with [1-210] along [1-1-1], in 74.7 Å² and 186 atoms; the film is strained by −1.7% and −4.8% in the plane and +2.6% along its normal", "values": {"valence_offset_eV": -0.56, "conduction_offset_eV": 2.51, "work_of_separation_J_per_m2": 0.61, "shortest_distance_across_A": 2.27, "interface_dipole_eV": 0.7, "alignment": "straddling (type I), with the lower conduction edge in Bi₂O₂Se and the higher valence edge in Bi₂O₂Se"}, "standard_errors": {}, "definitions": {"valence_offset_eV": "The film's valence edge less the substrate's.", "conduction_offset_eV": "The film's conduction edge less the substrate's.", "work_of_separation_J_per_m2": "The energy to part the interface into two relaxed slabs, with the film still strained.", "shortest_distance_across_A": "The shortest distance between an atom of the substrate and one of the film.", "interface_dipole_eV": "How far joining raises the film's levels against the substrate's, from where a common vacuum level puts them."}, "search": ["the learned potential PET-MAD, with D3's dispersion, relaxed 32 placings, and has a work of separation of 0.67 J/m² for this one", "Bi₂O₂Se ends, before relaxing and in one cell of its face, in Bi, O at 0.4 Å, Se at 1.3 Å, O at 2.2 Å", "YCuO₂ ends, before relaxing and in one cell of its face, in CuO₂, Y₂ at 1.0 Å, CuO₂ at 2.0 Å"], "other_endings": [], "bonding": "shortest distance across 2.27 Å (Y–O, the film's atom first); contacts within 1.17 times their covalent radii and 0.7 Å of both atoms' shortest: Y–O 2.7 per nm² at 2.27–2.47 Å, O–Bi 4.0 per nm² at 2.43–2.47 Å, Cu–Bi 1.3 per nm² at 3.10 Å", "structure": {"cell_A": [[1.942, 6.413, 0.0], [-9.711, 6.413, 0.0], [0.0, 0.0, 53.76]], "symbols": "Bi O Se O Bi Bi O Se O Bi Bi O Se O Bi Bi O Se O Bi Bi O Se O Bi Bi O Se O Bi Bi O Se O Bi Bi O Se O Bi Bi O Se O Bi Bi O Se O Bi Bi O Se O Bi Bi O Se O Bi Bi O Se O Bi Bi O Se O Bi Bi O Se O Bi Bi O Se O Bi Bi O Se O Bi Bi O Se O Bi Cu O O Y Y Cu O O Cu O O Y Y Cu O O Cu O O Y Y Cu O O Cu O O Y Y Cu O O Cu O O Y Y Cu O O Cu O O Y Y Cu O O Cu O O Y Y Cu O O Cu O O Y Y Cu O O Cu O O Y Y Cu O O Cu O O Y Y Cu O O Cu O O Y Y Cu O O Cu O O Y Y Cu O O", "substrate_atoms": 90, "positions_from_the_learned_potential_A": [[-5.84, 7.77, 6.74], [-3.89, 9.01, 6.92], [-7.76, 5.84, 7.84], [-5.83, 8.64, 8.72], [-3.89, 9.84, 8.93], [-5.83, 6.87, 10.31], [-3.88, 8.17, 10.6], [-5.83, 11.12, 11.52], [-5.83, 7.62, 12.45], [-3.88, 8.82, 12.83], [-5.83, 5.83, 13.91], [-3.88, 7.03, 14.3], [-5.83, 9.94, 15.22], [-5.83, 6.44, 16.15], [-3.88, 7.64, 16.53], [-5.83, 4.65, 17.62], [-7.77, 5.85, 18.0], [-5.83, 8.77, 18.92], [-5.83, 5.27, 19.85], [-3.88, 6.47, 20.23], [-3.88, 9.89, 21.32], [-5.83, 11.09, 21.7], [-5.82, 7.61, 22.62], [-5.88, 4.13, 23.5], [-7.73, 5.23, 23.9], [-4.0, 8.67, 25.68], [-5.91, 10.07, 25.69], [-5.79, 6.52, 26.31], [-3.76, 9.52, 27.66], [-5.97, 11.16, 27.57], [-0.02, 1.36, 6.74], [-7.77, 9.01, 6.92], [0.01, 5.84, 7.84], [-0.0, 2.23, 8.72], [-7.77, 9.84, 8.93], [-0.0, 0.46, 10.31], [-7.77, 8.17, 10.6], [-0.0, 4.71, 11.52], [-0.0, 1.2, 12.45], [-7.77, 8.82, 12.83], [-7.77, 12.24, 13.91], [-7.77, 7.03, 14.3], [-0.0, 3.53, 15.22], [-0.0, 0.03, 16.15], [-7.77, 7.64, 16.53], [-7.77, 11.06, 17.62], [0.0, 5.85, 18.0], [-0.0, 2.35, 18.92], [-7.77, 11.68, 19.85], [-7.77, 6.47, 20.23], [-7.77, 9.89, 21.32], [0.0, 4.68, 21.7], [0.09, 1.24, 22.71], [-7.68, 10.45, 23.52], [-0.13, 5.37, 23.91], [-7.86, 8.64, 24.81], [0.13, 3.51, 25.41], [-9.63, 6.6, 26.6], [-7.65, 10.07, 28.32], [-0.03, 4.39, 27.53], [-1.96, 7.77, 6.74], [-1.94, 2.59, 6.92], [-3.88, 5.84, 7.84], [-1.94, 8.64, 8.72], [-1.94, 3.43, 8.93], [-1.94, 6.87, 10.31], [-1.94, 1.75, 10.6], [-3.88, 4.71, 11.52], [-1.94, 7.62, 12.45], [-1.94, 2.41, 12.83], [-1.94, 5.83, 13.91], [0.0, 7.03, 14.3], [-3.88, 3.53, 15.22], [-1.94, 6.44, 16.15], [0.0, 7.64, 16.53], [-1.94, 4.65, 17.62], [-3.88, 5.85, 18.0], [-1.94, 8.77, 18.92], [-1.94, 5.27, 19.85], [0.0, 6.47, 20.23], [-1.94, 3.48, 21.32], [-3.88, 4.68, 21.7], [-1.86, 7.54, 22.56], [-1.94, 4.13, 23.57], [-4.01, 5.36, 23.87], [-2.03, 2.41, 25.16], [-3.97, 3.59, 25.37], [-1.86, 6.51, 26.15], [-2.04, 3.24, 27.15], [-3.84, 4.5, 27.37], [-7.12, 6.46, 47.0], [-8.85, 6.98, 47.02], [-5.4, 5.93, 47.02], [1.55, 5.61, 45.96], [-5.12, 4.1, 45.96], [-0.81, 8.06, 44.85], [-1.04, 1.15, 44.93], [-2.53, 8.56, 44.94], [-5.67, 11.27, 43.89], [-7.37, 11.79, 43.9], [-5.91, 4.33, 43.9], [-0.12, 0.87, 42.86], [-4.41, 5.63, 42.87], [-2.27, 3.25, 41.79], [-0.56, 2.75, 41.78], [-3.98, 3.75, 41.78], [-7.12, 6.46, 40.8], [-8.84, 6.96, 40.81], [-5.41, 5.95, 40.81], [1.37, 5.66, 39.73], [-4.94, 4.05, 39.73], [-0.81, 8.06, 38.66], [-1.04, 1.15, 38.65], [-2.52, 8.56, 38.65], [-5.67, 11.27, 37.67], [-7.38, 11.77, 37.68], [-5.9, 4.35, 37.68], [-0.08, 0.85, 36.61], [-4.45, 5.65, 36.61], [-2.27, 3.25, 35.54], [-0.56, 2.75, 35.53], [-3.98, 3.75, 35.53], [-7.11, 6.45, 34.55], [-8.82, 6.96, 34.58], [-5.4, 5.94, 34.54], [1.38, 5.66, 33.49], [-4.94, 4.02, 33.47], [-0.86, 8.09, 32.34], [-1.1, 1.15, 32.42], [-2.58, 8.58, 32.29], [-7.5, 5.02, 31.48], [-7.26, 11.92, 31.47], [-5.86, 4.35, 31.37], [-0.28, 0.9, 30.38], [-4.2, 5.61, 30.59], [-2.06, 3.25, 29.75], [-0.34, 2.86, 29.41], [-3.79, 3.69, 29.63], [-6.15, 9.67, 47.0], [-7.88, 10.19, 47.02], [-4.43, 9.14, 47.02], [0.58, 2.4, 45.96], [-4.15, 7.3, 45.96], [-1.78, 4.86, 44.85], [-0.07, 4.35, 44.93], [-3.5, 5.35, 44.94], [-6.64, 8.06, 43.89], [-8.34, 8.58, 43.9], [-4.94, 7.54, 43.9], [0.85, 4.07, 42.86], [-3.44, 8.84, 42.87], [-1.3, 6.46, 41.79], [0.41, 5.96, 41.78], [-3.01, 6.95, 41.78], [-6.15, 9.67, 40.8], [-7.86, 10.17, 40.81], [-4.44, 9.16, 40.81], [0.4, 2.45, 39.73], [-3.97, 7.25, 39.73], [-1.78, 4.85, 38.66], [-0.07, 4.36, 38.65], [-3.5, 5.35, 38.65], [-6.64, 8.06, 37.67], [-8.35, 8.56, 37.68], [-4.93, 7.56, 37.68], [0.89, 4.05, 36.61], [-3.48, 8.86, 36.61], [-1.3, 6.46, 35.54], [0.41, 5.96, 35.53], [-3.01, 6.95, 35.53], [-6.15, 9.67, 34.58], [-7.86, 10.18, 34.57], [-4.44, 9.16, 34.57], [0.41, 2.43, 33.5], [-3.95, 7.28, 33.49], [-1.66, 4.81, 32.41], [0.06, 4.29, 32.35], [-3.38, 5.34, 32.56], [-6.64, 7.87, 31.55], [-8.33, 8.39, 31.5], [-4.9, 7.53, 31.42], [-8.4, 10.33, 30.43], [-3.56, 8.86, 30.1], [-1.34, 6.39, 29.55], [0.35, 5.76, 29.6], [-3.04, 6.91, 29.36]], "relaxed_positions_A": [[-5.84, 7.77, 6.74], [-3.89, 9.01, 6.92], [-7.76, 5.84, 7.84], [-5.83, 8.64, 8.72], [-3.89, 9.84, 8.93], [-5.83, 6.87, 10.31], [-3.88, 8.17, 10.6], [-5.83, 11.12, 11.52], [-5.83, 7.62, 12.45], [-3.88, 8.82, 12.83], [-5.83, 5.83, 13.91], [-3.88, 7.03, 14.3], [-5.83, 9.94, 15.22], [-5.83, 6.44, 16.15], [-3.88, 7.64, 16.53], [-5.83, 4.65, 17.62], [-7.77, 5.85, 18.0], [-5.83, 8.77, 18.92], [-5.83, 5.27, 19.85], [-3.88, 6.47, 20.23], [-3.88, 9.89, 21.32], [-5.83, 11.09, 21.7], [-5.82, 7.6, 22.62], [-5.87, 4.12, 23.51], [-7.73, 5.23, 23.9], [-4.02, 8.72, 25.7], [-5.89, 10.09, 25.72], [-5.78, 6.54, 26.32], [-3.8, 9.52, 27.7], [-5.94, 11.16, 27.6], [-0.02, 1.36, 6.74], [-7.77, 9.01, 6.92], [0.01, 5.84, 7.84], [-0.0, 2.23, 8.72], [-7.77, 9.84, 8.93], [-0.0, 0.46, 10.31], [-7.77, 8.17, 10.6], [0.0, 4.71, 11.52], [0.0, 1.2, 12.45], [-7.77, 8.82, 12.83], [-7.77, 12.24, 13.91], [-7.77, 7.03, 14.3], [0.0, 3.53, 15.22], [0.0, 0.03, 16.15], [-7.77, 7.64, 16.53], [-7.77, 11.06, 17.62], [0.0, 5.85, 18.0], [0.0, 2.35, 18.92], [-7.77, 11.68, 19.85], [-7.77, 6.47, 20.23], [-7.77, 9.89, 21.32], [0.0, 4.68, 21.7], [0.1, 1.25, 22.72], [-7.67, 10.44, 23.52], [-0.16, 5.38, 23.9], [-7.89, 8.67, 24.81], [0.1, 3.5, 25.4], [-9.64, 6.58, 26.57], [-7.61, 10.04, 28.33], [0.01, 4.38, 27.55], [-1.96, 7.77, 6.74], [-1.94, 2.59, 6.92], [-3.88, 5.84, 7.84], [-1.94, 8.64, 8.72], [-1.94, 3.43, 8.93], [-1.94, 6.87, 10.31], [-1.94, 1.75, 10.6], [-3.88, 4.71, 11.52], [-1.94, 7.62, 12.45], [-1.94, 2.41, 12.83], [-1.94, 5.83, 13.91], [0.0, 7.03, 14.3], [-3.88, 3.53, 15.22], [-1.94, 6.44, 16.15], [0.0, 7.64, 16.53], [-1.94, 4.65, 17.62], [-3.88, 5.85, 18.0], [-1.94, 8.77, 18.92], [-1.94, 5.27, 19.85], [0.0, 6.47, 20.23], [-1.94, 3.48, 21.32], [-3.88, 4.68, 21.7], [-1.85, 7.51, 22.57], [-1.95, 4.12, 23.57], [-4.01, 5.36, 23.87], [-2.03, 2.43, 25.2], [-3.96, 3.61, 25.41], [-1.85, 6.48, 26.18], [-2.03, 3.24, 27.2], [-3.8, 4.54, 27.39], [-7.14, 6.45, 47.01], [-8.87, 6.97, 47.03], [-5.42, 5.92, 47.03], [1.53, 5.6, 45.97], [-5.14, 4.09, 45.97], [-0.83, 8.05, 44.86], [-1.06, 1.14, 44.94], [-2.55, 8.55, 44.95], [-5.69, 11.26, 43.9], [-7.39, 11.78, 43.91], [-5.93, 4.32, 43.91], [-0.14, 0.86, 42.87], [-4.43, 5.62, 42.88], [-2.29, 3.24, 41.8], [-0.58, 2.74, 41.79], [-4.0, 3.74, 41.79], [-7.14, 6.45, 40.81], [-8.85, 6.95, 40.82], [-5.43, 5.94, 40.82], [1.36, 5.65, 39.74], [-4.96, 4.04, 39.74], [-0.83, 8.05, 38.68], [-1.06, 1.14, 38.67], [-2.54, 8.55, 38.67], [-5.69, 11.26, 37.68], [-7.4, 11.76, 37.7], [-5.92, 4.34, 37.7], [-0.1, 0.84, 36.62], [-4.47, 5.64, 36.62], [-2.29, 3.24, 35.55], [-0.58, 2.74, 35.54], [-4.0, 3.74, 35.54], [-7.13, 6.44, 34.53], [-8.83, 6.94, 34.59], [-5.42, 5.92, 34.54], [1.36, 5.65, 33.5], [-4.95, 4.01, 33.48], [-0.88, 8.09, 32.3], [-1.12, 1.14, 32.43], [-2.6, 8.57, 32.3], [-7.49, 5.02, 31.47], [-7.25, 11.91, 31.5], [-5.85, 4.36, 31.36], [-0.29, 0.88, 30.4], [-4.14, 5.57, 30.61], [-2.05, 3.22, 29.75], [-0.32, 2.84, 29.44], [-3.78, 3.64, 29.65], [-6.17, 9.66, 47.01], [-7.9, 10.18, 47.03], [-4.45, 9.13, 47.03], [0.56, 2.4, 45.97], [-4.17, 7.29, 45.97], [-1.8, 4.85, 44.86], [-0.09, 4.34, 44.94], [-3.52, 5.35, 44.95], [-6.66, 8.05, 43.9], [-8.36, 8.57, 43.91], [-4.96, 7.53, 43.91], [0.83, 4.06, 42.87], [-3.46, 8.83, 42.88], [-1.32, 6.45, 41.8], [0.39, 5.95, 41.79], [-3.03, 6.94, 41.79], [-6.17, 9.66, 40.81], [-7.88, 10.16, 40.82], [-4.46, 9.15, 40.82], [0.38, 2.44, 39.74], [-3.99, 7.25, 39.74], [-1.8, 4.84, 38.68], [-0.09, 4.35, 38.67], [-3.51, 5.34, 38.67], [-6.66, 8.05, 37.68], [-8.37, 8.55, 37.7], [-4.95, 7.55, 37.7], [0.87, 4.04, 36.62], [-3.5, 8.85, 36.62], [-1.32, 6.45, 35.55], [0.39, 5.95, 35.54], [-3.03, 6.94, 35.54], [-6.17, 9.66, 34.57], [-7.87, 10.17, 34.58], [-4.46, 9.15, 34.58], [0.39, 2.42, 33.51], [-3.97, 7.27, 33.49], [-1.65, 4.78, 32.39], [0.07, 4.27, 32.35], [-3.36, 5.32, 32.6], [-6.63, 7.83, 31.54], [-8.33, 8.35, 31.53], [-4.9, 7.49, 31.4], [-8.36, 10.29, 30.45], [-3.58, 8.85, 30.07], [-1.3, 6.35, 29.56], [0.39, 5.72, 29.6], [-3.0, 6.9, 29.39]], "largest_force_eV_per_A": 0.035}, "notes_on_the_results": {"warnings": ["In the slab of YCuO₂, the elements' potentials have shifted from the bulk's by amounts that differ by 0.38 eV, and their mean places its edges.", "The joined cell has rearranged, moving an atom of O in Bi₂O₂Se by 1.3 Å, and another search could end elsewhere.", "The comparison with measurements had no search of the whole zone, and took every spin–orbit shift from r²SCAN, so it doesn't test how the edges of Bi₂O₂Se are found here."]}, "run_times": ["structure search with the learned potential PET-MAD and D3 (186 atoms): 557 s on 16 vCPUs (AMD EPYC).", "r²SCAN+rVV10 potentials and edges of a bulk crystal in our DFT code, 2 runs (5 to 8 atoms): 5 to 6 s each on 16 vCPUs (AMD EPYC).", "HSE06 band edges of a bulk crystal in our DFT code, 2 runs (5 to 8 atoms): 6 to 12 s each on 16 vCPUs (AMD EPYC).", "r²SCAN+rVV10 relaxation of a slab in our DFT code, 3 runs (90 to 186 atoms): 76 to 871 s each on 16 vCPUs (AMD EPYC).", "r²SCAN+rVV10 single point of a slab in our DFT code, 3 runs (90 to 186 atoms): 49 to 302 s each on 16 vCPUs (AMD EPYC, Intel Xeon).", "HSE06 band edges of Bi₂O₂Se, at listed points and over the zone, in our DFT code (5 atoms): 14 s on 16 vCPUs (AMD EPYC).", "HSE06 band edges of Bi₂O₂Se over the zone, without and with spin–orbit coupling, each started from r²SCAN, in our DFT code (5 atoms): 34 s on 16 vCPUs (Intel Xeon).", "HSE06 band edges of YCuO₂, at listed points and over the zone, in our DFT code (8 atoms): 14 s on 16 vCPUs (AMD EPYC)."]}